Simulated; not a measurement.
{"material": "Fm-3m PbSe(110) on R-3m CaCN₂(01-12)", "family": "junctions of semiconductors and insulators", "design": {"substrate": "CaCN2", "film": "PbSe", "fit": 1}, "method": "One abrupt interface between two stoichiometric slabs in vacuum, at 0 K, with the film strained to the substrate. Indices are on the axes of each space group's standard setting. Each crystal was relaxed beforehand in r²SCAN+rVV10 in VASP. The learned potential PET-MAD ranked its faces and endings, and with D3 chose the arrangement, and but for magnetic metals and some other magnets set the film's thinning and inner displacements and each slab's far face, which DFT holds as they are. r²SCAN+rVV10 in our DFT code (PAW, 480 eV, dipole correction) relaxed up to 6 Å on each side of the interface, and the same atoms of each slab alone, for up to three pairs of endings. The values are those of the pair with the highest work of separation less the cost of its two cuts, which is the potential's less what the bare slabs gain in DFT. Band edges are those of the unstrained bulk crystals in HSE06, plus any spin–orbit shift, lined up by the atoms' potentials in each slab's middle, and followed to the interface along any field there. The spin–orbit shifts of PbSe are HSE06's own, on that build. They're how far the whole zone's edges move, against the mean potential, when the coupling is turned on.", "check_against_measurements": {"summary": "The valence offsets were compared with published measurements on 103 pairs, whatever face was measured, and the conduction offsets on 40, many of them derived from measured gaps. They were 0.91 and 0.93 eV off (root mean square). Half of the valence offsets were within 0.38 eV, but 19 missed by over 1 eV, and the worst by 3.9 eV. Sorted afterwards, those with a face that is said to be made neutral by a partly filled plane, or with a warning of a field, did no better than predicting no change, and those with a gap of over 6 eV were about 1.2 eV off. The work and the dipole are unchecked. About a fifth of the library was added after this comparison: most of its magnets, ordered alloys and semimetals, every crystal of over 24 atoms, and those with Pr, Nd or a noble gas.", "properties": {"valence offset": {"bar": "missed, with a mean error in a change of 0.92 eV, against a bar of 0.35 and 1.76 for predicting no change", "least_change_taken_as_resolved": "0.95 eV"}, "conduction offset": {"bar": "missed, with a mean error in a change of 0.70 eV, against a bar of 0.35 and 1.42 for predicting no change", "least_change_taken_as_resolved": "0.95 eV"}}}, "known_limit": "Our DFT code often warns that a k-mesh, which is shifted off Γ, lacks the crystal's symmetry. For 107 bulk crystals with that warning, the HSE06 gaps were within 0.1 eV of VASP's. Its effect on the slabs is untested.", "warnings": ["Nothing tests how far the two crystals would react in time, or whether this interface could be grown. Other faces, endings or oxygen contents can give very different values."], "caution": "Some of these results are doubtful; see the notes after them.", "substrate": {"formula": "CaCN2", "space_group": "R-3m", "lattice_lengths_A": [3.667, 3.667, 14.834], "face": "(01-12)", "cells_in_the_ending": 1, "outer_planes_before_relaxing": "N, CaC at 0.5 Å, N at 1.0 Å, N at 2.9 Å", "on_the_relaxed_bare_face": "each element's outermost atom lies at a depth of 0.0 Å for N, 0.4 Å for C and 0.4 Å for Ca", "hse06_gap_eV": 4.85, "r2scan_rvv10_gap_without_spin_orbit_coupling_eV": 3.92, "spin_orbit_coupling_included": false, "bare_ionisation_energy_eV": 5.4, "bare_electron_affinity_eV": 0.55}, "film": {"formula": "PbSe", "space_group": "Fm-3m", "lattice_lengths_A": [6.145, 6.145, 6.145], "face": "(110)", "cells_in_the_ending": 1, "outer_planes_before_relaxing": "PbSe, PbSe at 2.2 Å", "on_the_relaxed_bare_face": "each element's outermost atom lies at a depth of 0.0 Å for Se and 0.1 Å for Pb", "note": "The lattice lengths are the unstrained crystal's, and the bare levels the strained film's.", "hse06_gap_eV": 0.15, "r2scan_rvv10_gap_without_spin_orbit_coupling_eV": 0.57, "spin_orbit_coupling_included": true, "bare_ionisation_energy_eV": 4.64, "bare_electron_affinity_eV": 4.48}, "fit": "3 cells of PbSe(110) on 4 of CaCN₂(01-12), with [1-1-2] along [2-1-10], in 78.9 Å² and 178 atoms; the film is strained by +1.1% and −2.6% in the plane and +0.5% along its normal", "values": {"valence_offset_eV": 1.27, "conduction_offset_eV": -3.43, "work_of_separation_J_per_m2": 0.43, "shortest_distance_across_A": 2.64, "interface_dipole_eV": 0.51, "alignment": "straddling (type I), with the lower conduction edge in PbSe and the higher valence edge in PbSe"}, "standard_errors": {}, "definitions": {"valence_offset_eV": "The film's valence edge less the substrate's.", "conduction_offset_eV": "The film's conduction edge less the substrate's.", "work_of_separation_J_per_m2": "The energy to part the interface into two relaxed slabs, with the film still strained.", "shortest_distance_across_A": "The shortest distance between an atom of the substrate and one of the film.", "interface_dipole_eV": "How far joining raises the film's levels against the substrate's, from where a common vacuum level puts them."}, "search": ["the learned potential PET-MAD, with D3's dispersion, relaxed 32 placings, and has a work of separation of 0.46 J/m² for this one", "CaCN₂ ends, before relaxing and in one cell of its face, in N, CaC at 0.5 Å, N at 1.0 Å, N at 2.9 Å", "PbSe ends, before relaxing and in one cell of its face, in PbSe, PbSe at 2.2 Å"], "other_endings": [], "bonding": "shortest distance across 2.64 Å (Pb–N, the film's atom first); contacts within 1.17 times their covalent radii and 0.7 Å of both atoms' shortest: Se–Ca 2.5 per nm² at 3.12–3.17 Å, Pb–Ca 1.3 per nm² at 3.55 Å", "structure": {"cell_A": [[7.334, 0.0, 0.0], [0.0, 10.758, 0.0], [0.0, 0.0, 56.0]], "symbols": "N Ca C N N Ca C N N Ca C N N Ca C N N Ca C N N Ca C N N Ca C N N Ca C N N Ca C N N Ca C N N Ca C N N Ca C N N Ca C N N Ca C N N Ca C N N Ca C N N Ca C N N Ca C N N Ca C N N Ca C N N Ca C N N Ca C N N Ca C N N Ca C N N Ca C N N Ca C N N Ca C N N Ca C N Pb Se Pb Se Pb Se Pb Se Pb Se Pb Se Pb Se Pb Se Pb Se Pb Se Pb Se Pb Se Pb Se Pb Se Pb Se Pb Se Pb Se Pb Se Pb Se Pb Se Pb Se Pb Se Pb Se Pb Se Pb Se Pb Se Pb Se Pb Se Pb Se Pb Se Pb Se Pb Se Pb Se", "substrate_atoms": 112, "positions_from_the_learned_potential_A": [[1.84, 1.68, 6.72], [0.0, 3.15, 7.16], [1.84, 0.52, 7.08], [1.84, 4.72, 7.47], [7.33, 2.97, 9.56], [1.84, 4.52, 9.98], [0.0, 1.83, 10.02], [3.67, 0.7, 10.48], [1.83, 4.2, 12.44], [0.0, 0.38, 12.92], [1.83, 3.07, 12.92], [1.83, 1.94, 13.41], [0.0, 0.07, 15.36], [1.83, 1.63, 15.84], [0.0, 4.32, 15.84], [3.67, 3.19, 16.33], [1.83, 1.32, 18.28], [0.0, 2.88, 18.76], [1.83, 0.19, 18.76], [1.83, 4.44, 19.25], [7.32, 2.59, 21.22], [1.82, 4.13, 21.66], [0.0, 1.45, 21.66], [3.67, 0.3, 22.21], [1.89, 3.87, 24.17], [0.0, 0.22, 24.48], [1.9, 2.77, 24.68], [1.92, 1.65, 25.23], [1.84, 7.06, 6.72], [0.0, 8.53, 7.16], [1.84, 5.9, 7.08], [1.84, 10.1, 7.47], [7.33, 8.34, 9.56], [1.84, 9.9, 9.98], [0.0, 7.21, 10.02], [3.67, 6.07, 10.48], [1.83, 9.58, 12.44], [0.0, 5.76, 12.92], [1.83, 8.45, 12.92], [1.83, 7.32, 13.41], [0.0, 5.45, 15.36], [1.83, 7.01, 15.84], [0.0, 9.7, 15.84], [3.67, 8.57, 16.33], [1.83, 6.7, 18.28], [0.0, 8.26, 18.76], [1.83, 5.57, 18.76], [1.83, 9.82, 19.25], [0.01, 7.96, 21.25], [1.84, 9.54, 21.7], [7.33, 6.82, 21.71], [3.65, 5.7, 22.04], [1.81, 9.43, 24.27], [0.01, 5.43, 24.61], [1.77, 8.21, 24.47], [1.75, 7.0, 24.64], [5.5, 1.68, 6.72], [3.67, 3.15, 7.16], [5.5, 0.52, 7.08], [5.5, 4.72, 7.47], [3.67, 2.97, 9.56], [5.5, 4.52, 9.98], [3.67, 1.83, 10.02], [0.0, 0.7, 10.48], [5.5, 4.2, 12.44], [3.67, 0.38, 12.92], [5.5, 3.07, 12.92], [5.5, 1.94, 13.41], [3.67, 0.07, 15.36], [5.5, 1.63, 15.84], [3.67, 4.32, 15.84], [7.33, 3.19, 16.33], [5.5, 1.32, 18.28], [3.67, 2.88, 18.76], [5.5, 0.19, 18.76], [5.5, 4.44, 19.25], [3.66, 2.56, 21.24], [5.49, 4.14, 21.67], [3.67, 1.43, 21.73], [0.02, 0.32, 22.12], [5.4, 4.08, 24.19], [3.74, 0.08, 24.66], [5.45, 2.86, 24.4], [5.5, 1.67, 24.58], [5.5, 7.06, 6.72], [3.67, 8.53, 7.16], [5.5, 5.9, 7.08], [5.5, 10.1, 7.47], [3.67, 8.34, 9.56], [5.5, 9.9, 9.98], [3.67, 7.21, 10.02], [0.0, 6.07, 10.48], [5.5, 9.58, 12.44], [3.67, 5.76, 12.92], [5.5, 8.45, 12.92], [5.5, 7.32, 13.41], [3.67, 5.45, 15.36], [5.5, 7.01, 15.84], [3.67, 9.7, 15.84], [7.33, 8.57, 16.33], [5.5, 6.7, 18.28], [3.67, 8.26, 18.76], [5.5, 5.57, 18.76], [5.5, 9.82, 19.25], [3.67, 8.0, 21.22], [5.52, 9.52, 21.7], [3.66, 6.85, 21.62], [7.31, 5.68, 22.17], [5.58, 9.24, 24.3], [3.64, 5.63, 24.38], [5.56, 8.13, 24.8], [5.54, 6.99, 25.27], [2.48, 2.52, 49.26], [5.08, 0.56, 49.28], [6.25, 2.4, 47.33], [3.83, 4.21, 47.32], [2.58, 2.43, 44.93], [5.05, 0.59, 44.93], [6.26, 2.41, 42.84], [3.81, 4.2, 42.84], [2.59, 2.41, 40.66], [5.04, 0.62, 40.66], [6.26, 2.41, 38.48], [3.81, 4.2, 38.48], [2.59, 2.41, 36.29], [5.04, 0.62, 36.29], [6.26, 2.41, 34.11], [3.81, 4.2, 34.11], [2.61, 2.44, 31.95], [5.07, 0.67, 32.01], [6.2, 2.42, 29.5], [3.81, 4.21, 29.82], [2.59, 2.33, 27.63], [4.89, 0.54, 27.62], [4.92, 6.11, 49.26], [0.19, 4.14, 49.28], [1.36, 5.99, 47.33], [6.28, 7.8, 47.32], [5.02, 6.01, 44.93], [0.16, 4.18, 44.93], [1.37, 5.99, 42.84], [6.26, 7.79, 42.84], [5.04, 5.99, 40.66], [0.15, 4.2, 40.66], [1.37, 5.99, 38.48], [6.26, 7.79, 38.48], [5.04, 5.99, 36.29], [0.15, 4.2, 36.29], [1.37, 5.99, 34.11], [6.26, 7.79, 34.11], [5.02, 5.93, 31.97], [0.13, 4.17, 31.99], [1.4, 5.96, 29.65], [6.3, 7.86, 29.59], [5.12, 6.06, 27.66], [0.12, 4.33, 27.54], [0.03, 9.7, 49.26], [2.64, 7.73, 49.28], [3.8, 9.57, 47.33], [1.39, 0.63, 47.32], [0.13, 9.6, 44.93], [2.61, 7.77, 44.93], [3.81, 9.58, 42.84], [1.37, 0.62, 42.84], [0.15, 9.58, 40.66], [2.59, 7.79, 40.66], [3.81, 9.58, 38.48], [1.37, 0.62, 38.48], [0.15, 9.58, 36.29], [2.59, 7.79, 36.29], [3.81, 9.58, 34.11], [1.37, 0.62, 34.11], [0.16, 9.59, 32.04], [2.58, 7.77, 32.05], [3.82, 9.62, 29.7], [1.27, 0.56, 29.55], [0.33, 9.39, 27.63], [2.63, 7.82, 27.78]], "relaxed_positions_A": [[1.84, 1.68, 6.72], [0.0, 3.15, 7.16], [1.84, 0.52, 7.08], [1.84, 4.72, 7.47], [7.33, 2.97, 9.56], [1.84, 4.52, 9.98], [0.0, 1.83, 10.02], [3.67, 0.7, 10.48], [1.83, 4.2, 12.44], [0.0, 0.38, 12.92], [1.83, 3.07, 12.92], [1.83, 1.94, 13.41], [0.0, 0.07, 15.36], [1.83, 1.63, 15.84], [0.0, 4.32, 15.84], [3.67, 3.19, 16.33], [1.83, 1.32, 18.28], [0.0, 2.88, 18.76], [1.83, 0.19, 18.76], [1.83, 4.44, 19.25], [7.33, 2.6, 21.2], [1.82, 4.14, 21.66], [0.01, 1.46, 21.63], [3.65, 0.3, 22.15], [1.89, 3.9, 24.13], [-0.0, 0.25, 24.47], [1.89, 2.78, 24.62], [1.9, 1.66, 25.14], [1.84, 7.06, 6.72], [0.0, 8.53, 7.16], [1.84, 5.9, 7.08], [1.84, 10.1, 7.47], [7.33, 8.34, 9.56], [1.84, 9.9, 9.98], [0.0, 7.21, 10.02], [3.67, 6.07, 10.48], [1.83, 9.58, 12.44], [0.0, 5.76, 12.92], [1.83, 8.45, 12.92], [1.83, 7.32, 13.41], [0.0, 5.45, 15.36], [1.83, 7.01, 15.84], [0.0, 9.7, 15.84], [3.67, 8.57, 16.33], [1.83, 6.7, 18.28], [0.0, 8.26, 18.76], [1.83, 5.57, 18.76], [1.83, 9.82, 19.25], [-0.0, 7.96, 21.22], [1.84, 9.52, 21.69], [7.32, 6.81, 21.67], [3.66, 5.69, 22.02], [1.8, 9.45, 24.22], [-0.0, 5.45, 24.59], [1.76, 8.23, 24.36], [1.73, 7.02, 24.49], [5.5, 1.68, 6.72], [3.67, 3.15, 7.16], [5.5, 0.52, 7.08], [5.5, 4.72, 7.47], [3.67, 2.97, 9.56], [5.5, 4.52, 9.98], [3.67, 1.83, 10.02], [0.0, 0.7, 10.48], [5.5, 4.2, 12.44], [3.67, 0.38, 12.92], [5.5, 3.07, 12.92], [5.5, 1.94, 13.41], [3.67, 0.07, 15.36], [5.5, 1.63, 15.84], [3.67, 4.32, 15.84], [7.33, 3.19, 16.33], [5.5, 1.32, 18.28], [3.67, 2.88, 18.76], [5.5, 0.19, 18.76], [5.5, 4.44, 19.25], [3.65, 2.56, 21.21], [5.48, 4.13, 21.67], [3.65, 1.43, 21.68], [0.03, 0.31, 22.07], [5.39, 4.11, 24.16], [3.73, 0.1, 24.62], [5.43, 2.88, 24.31], [5.49, 1.67, 24.42], [5.5, 7.06, 6.72], [3.67, 8.53, 7.16], [5.5, 5.9, 7.08], [5.5, 10.1, 7.47], [3.67, 8.34, 9.56], [5.5, 9.9, 9.98], [3.67, 7.21, 10.02], [0.0, 6.07, 10.48], [5.5, 9.58, 12.44], [3.67, 5.76, 12.92], [5.5, 8.45, 12.92], [5.5, 7.32, 13.41], [3.67, 5.45, 15.36], [5.5, 7.01, 15.84], [3.67, 9.7, 15.84], [7.33, 8.57, 16.33], [5.5, 6.7, 18.28], [3.67, 8.26, 18.76], [5.5, 5.57, 18.76], [5.5, 9.82, 19.25], [3.68, 8.0, 21.2], [5.51, 9.53, 21.69], [3.67, 6.85, 21.61], [7.3, 5.67, 22.12], [5.58, 9.29, 24.21], [3.63, 5.65, 24.4], [5.56, 8.16, 24.69], [5.54, 7.01, 25.14], [2.48, 2.53, 49.17], [5.09, 0.56, 49.2], [6.25, 2.41, 47.25], [3.83, 4.22, 47.23], [2.58, 2.44, 44.84], [5.05, 0.6, 44.84], [6.26, 2.42, 42.76], [3.82, 4.21, 42.76], [2.59, 2.42, 40.57], [5.04, 0.62, 40.57], [6.26, 2.42, 38.39], [3.82, 4.21, 38.39], [2.59, 2.42, 36.21], [5.04, 0.62, 36.21], [6.26, 2.42, 34.03], [3.82, 4.21, 34.03], [2.62, 2.43, 31.9], [5.07, 0.67, 31.9], [6.24, 2.39, 29.46], [3.85, 4.21, 29.73], [2.63, 2.34, 27.58], [4.94, 0.54, 27.52], [4.92, 6.12, 49.17], [0.2, 4.15, 49.2], [1.36, 6.0, 47.25], [6.28, 7.81, 47.23], [5.02, 6.02, 44.84], [0.16, 4.19, 44.84], [1.37, 6.0, 42.76], [6.26, 7.8, 42.76], [5.04, 6.0, 40.57], [0.15, 4.21, 40.57], [1.37, 6.0, 38.39], [6.26, 7.8, 38.39], [5.04, 6.0, 36.21], [0.15, 4.21, 36.21], [1.37, 6.0, 34.03], [6.26, 7.8, 34.03], [5.05, 5.94, 31.92], [0.13, 4.18, 31.89], [1.44, 5.95, 29.59], [6.31, 7.81, 29.56], [5.14, 6.0, 27.67], [0.16, 4.31, 27.48], [0.04, 9.7, 49.17], [2.64, 7.74, 49.2], [3.8, 9.58, 47.25], [1.39, 0.63, 47.23], [0.14, 9.61, 44.84], [2.61, 7.77, 44.84], [3.82, 9.59, 42.76], [1.37, 0.62, 42.76], [0.15, 9.59, 40.57], [2.59, 7.8, 40.57], [3.82, 9.59, 38.39], [1.37, 0.62, 38.39], [0.15, 9.59, 36.21], [2.59, 7.8, 36.21], [3.82, 9.59, 34.03], [1.37, 0.62, 34.03], [0.18, 9.58, 31.97], [2.58, 7.79, 31.94], [3.85, 9.59, 29.6], [1.32, 0.56, 29.47], [0.33, 9.36, 27.6], [2.65, 7.8, 27.67]], "largest_force_eV_per_A": 0.077}, "notes_on_the_results": {"warnings": ["Spin–orbit coupling may close or invert PbSe's gap, so its edges may be out by a few tenths of an eV.", "The comparison with measurements had no search of the whole zone, and took every spin–orbit shift from r²SCAN, so it doesn't test how the edges of PbSe are found here."]}, "run_times": ["structure search with the learned potential PET-MAD and D3 (178 atoms): 440 s on 16 vCPUs (AMD EPYC).", "r²SCAN+rVV10 potentials and edges of a bulk crystal in our DFT code, 2 runs (2 to 4 atoms): 4 to 5 s each on 16 vCPUs (AMD EPYC).", "HSE06 band edges of a bulk crystal in our DFT code, 2 runs (2 to 4 atoms): 6 to 8 s each on 16 vCPUs (AMD EPYC, Intel Xeon).", "r²SCAN+rVV10 relaxation of a slab in our DFT code, 3 runs (66 to 178 atoms): 60 to 519 s each on 16 vCPUs (AMD EPYC, Intel Xeon).", "r²SCAN+rVV10 single point of a slab in our DFT code, 3 runs (66 to 178 atoms): 48 to 259 s each on 16 vCPUs (AMD EPYC, Intel Xeon).", "HSE06 band edges of CaCN₂, at listed points and over the zone, in our DFT code (4 atoms): 11 s on 16 vCPUs (Intel Xeon).", "HSE06 band edges of PbSe, at listed points and over the zone, in our DFT code (2 atoms): 9 s on 16 vCPUs (Intel Xeon).", "HSE06 band edges of PbSe over the zone, without and with spin–orbit coupling, each started from r²SCAN, in our DFT code (2 atoms): 41 s on 16 vCPUs (Intel Xeon)."]}